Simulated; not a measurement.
{"reaction": "NH3 + Si(CH3)(OSiH3)3 → CH4 + Si(NH2)(OSiH3)3", "site": "Si(CH3)(OSiH3)3 stands for a methyl. The surface is a low-k SiOCH.", "what": "Exchange. It breaks H–N and Si–C, and makes H–C and Si–N.", "about": "In area-selective deposition, unwanted growth often starts at a few sites or flaws of the surface that should stay bare. This is one first reaction at such a site, of a precursor, a fragment of one, an inhibitor, a co-reactant or a by-product. The second reactant is a small molecule that stands for one site of a surface, and its other groups only cap the bonds that would go on into the solid. It's free in the gas, so it lacks the solid's stiffness, crowding and neighbouring sites, and a cap that bends round and binds can set a value or a trend. Each molecule is taken as a monomer, though some dimerise, as many of Al's do. The entropies and rates are those of two free molecules, so they don't give a chance of sticking to a surface. The reaction was listed by rule, so the same pair may react faster in another way, and its molecules may never have been made. A complex may be held by a cap, and needn't be the lowest. Formulas show which atoms were joined at the start, and no multiple bonds.", "method": {"program": "PySCF 2.15.1, in Gaussian basis sets with density fitting. Elements beyond Kr have scalar-relativistic core potentials, and lighter ones no relativity.", "search": "The learned potential OrbMol-v2 searched each molecule's shapes, conformers and spins. It sought the path from random guesses with the bonds half made, and by drawing the free molecules together, and followed each saddle down on both sides. Isomers of one complex are taken to interconvert freely.", "structures": "The lowest few forms of each molecule and the lowest path's saddles were relaxed in ωB97X-D3(BJ), in def2-TZVP with def2-SVP on C and H. So were that path's intermediates, and the reactants' complex and the deepest one where the potential binds them by over 34 kJ/mol, in one whole spin. That functional also gave the harmonic vibrations (by finite differences), the dipoles, the Mayer bond orders and the Hirshfeld charges, whose free atoms are spherical, spin-restricted Hartree–Fock ones.", "energies": "Single points on those structures in def2-TZVPD, with no counterpoise correction. ωB97M-V is the main method, and each molecule has the spin that is lowest in it. Open shells are unrestricted, and so is a singlet saddle, pair's complex or molecule with a partly filled d shell, where ωB97X-D3(BJ) finds that lower. Those states were tested for stability only in that functional, from which the others start. The d⁰ molecules of Cr, Ru and Os were tested too, unless a doubt says otherwise, but are taken as open shells only where all four functionals prefer that by 8 kJ/mol or more, since exact exchange favours it. Other singlet molecules are restricted and untested. r²SCAN has no exact exchange, and usually puts barriers too low. Spin–orbit coupling is left out, but for the levels of free O, OH and halogen atoms, which are from separate first-order PBE0 runs in our DFT code.", "CCSD(T)": "On restricted Hartree–Fock orbitals with a frozen core, in def2-TZVPP, plus MP2's change on going to def2-QZVPP. It isn't extrapolated to a complete basis. Transition metals' outer s and p shells, and the d shells of Ga to Br and In to I, are correlated in these valence bases with no counterpoise correction, which overbinds their saddles and complexes (by up to 26 kJ/mol, or 39%, in a few tests in MP2).", "thermal_terms": "Ideal gases at 1 bar, of rigid rotors with unscaled harmonic vibrations, each in one conformer. The entropy of modes under about 100 cm⁻¹ is damped by Grimme's formula. All the methods share these terms.", "rates": "Transition-state theory from the free reactants over each saddle, with Eckart's tunnelling. That is in series with their meeting, as hard spheres 5 Å across, and with the products' parting, by detailed balance with such a meeting (or for a single product, with its falling apart at kT/h). They're forward rates, in the limit of high pressure, with any complex in a steady state. An error of 10 kJ/mol changes one eightfold at 300 °C. The shared entropies' error can be tenfold too, and isn't in the spread."}, "known_errors": ["Against measurements on small molecules, ωB97M-V missed three of our five marks. Its reaction enthalpies are off by 7 kJ/mol on average (8%) in 27 cases with no transition metal, which passed, and by 20 (24%) in 14 with one, which missed. Its 16 rates of abstraction are off threefold on average, which passed. Its 12 other rates are off twentyfold, and their changes between like cases by 106%, which missed. The worst are its only two of transition metals: Ti(NMe2)4 with NH3 is ten million times too slow, for no known reason, and Fe(CO)4 with H2, which changes spin, 20,000 times too fast. Its 20 activation energies are off by 7 kJ/mol (42%), which missed. In that order CCSD(T), which lacks that Ti case, is off by 6%, 16%, elevenfold, eightfold and 21%. Four more cases have no calculated rate. Nearly all the rates are of silanes and germanes, and none is of Mo, W, Ru, Rh or Ir, nor of an exchange between centres, a silylation, an addition to an oxo or a transfer of O.", "In 47 random cases with a rate, most of them small, a separate search from other random starts gave one over ten times higher in 1 (2%), by 300,000 times, and over ten times lower in 2.", "DFT refines only the potential's lowest saddle for a stage, unless that fails. ", "No site's model was checked against a measurement on a surface. So a small difference between two sites may be chance."], "molecules": {"NH3": {"spin": "singlet", "reacting_bonds": ["H–N 1.01 Å, order 1.00"], "dipole_D": 1.7, "symmetry_number": 3}, "Si(CH3)(OSiH3)3": {"spin": "singlet", "reacting_bonds": ["Si–C 1.84 Å, order 1.22"], "charges_e": ["Si +0.57"], "dipole_D": 0.15, "symmetry_number": 3}, "CH4": {"spin": "singlet", "reacting_bonds": ["H–C 1.10 Å, order 1.00"], "dipole_D": 0.0, "symmetry_number": 12}, "Si(NH2)(OSiH3)3": {"spin": "singlet", "reacting_bonds": ["Si–N 1.70 Å, order 1.31"], "charges_e": ["Si +0.58"], "dipole_D": 1.16, "symmetry_number": 1}}, "reaction_enthalpy_at_298_K_kJ_mol": {"ωB97M-V": -62.2, "PW6B95-D3(BJ)": -61.5, "PBE0-D3(BJ)": -58.7, "r²SCAN-D4": -64.3, "CCSD(T)": -63.8, "range": "5.6 kJ/mol, 9% of their mean size", "signs": "agree"}, "of_which_zero_point_kJ_mol": -1.6, "reaction_entropy_at_298_K_J_mol_K": 8.3, "ωB97M-V_reaction_free_energy_at_1_bar_kJ_mol": {"100 °C": -65.1, "200 °C": -65.6, "300 °C": -66.1, "400 °C": -66.5}, "paths": [{"whole_spin": "singlet", "tries": 224, "path": "The lowest found. A lower one may exist.", "stages": [{"saddle_between": "the reactants' complex and the products' complex, by descents on the potential, whose saddle is like this one", "imaginary_mode_cm-1": "1310i", "enthalpy_over_the_free_reactants_at_298_K_kJ_mol": {"ωB97M-V": 203.7, "PW6B95-D3(BJ)": 203.6, "PBE0-D3(BJ)": 194.0, "r²SCAN-D4": 190.4, "CCSD(T)": 211.5, "range": "21.1 kJ/mol, 11% of their mean size", "signs": "agree"}, "of_which_zero_point_kJ_mol": -3.3, "entropy_at_298_K_J_mol_K": -151.3, "parting": ["H–N 1.17 Å, order 0.55", "Si–C 2.41 Å, order 0.57"], "forming": ["H–C 1.55 Å, order 0.37", "Si–N 1.85 Å, order 0.81"], "other_bonds_between_the_two": ["H–Si 1.98 Å, order 0.14"], "charge_on_the_first_reactants_atoms_e": 0.24, "structure_Å": "N 0.00 0.00 0.00; H -0.51 -0.30 -0.83; H -0.43 0.83 0.39; H 0.40 -0.88 0.67; C 1.53 -1.86 1.06; H 1.27 -2.75 0.46; H 2.62 -1.92 1.25; H 1.07 -1.99 2.05; Si 1.82 0.15 -0.25; O 1.70 1.48 -1.25; Si 2.74 2.00 -2.40; H 2.48 3.45 -2.63; H 2.53 1.28 -3.68; H 4.15 1.83 -1.98; O 2.55 0.82 1.04; Si 3.27 0.48 2.47; H 4.33 -0.55 2.30; H 2.27 0.00 3.46; H 3.88 1.74 2.96; O 2.62 -0.83 -1.29; Si 3.62 -2.12 -1.40; H 4.41 -1.95 -2.65; H 2.85 -3.38 -1.49; H 4.55 -2.18 -0.25"}]}], "rates": {"°C": [100, 200, 300, 400], "log10_rate_constant_cm3_per_molecule_and_s": {"ωB97M-V": [-42.2, -36.2, -32.2, -29.3], "PW6B95-D3(BJ)": [-42.2, -36.2, -32.2, -29.3], "PBE0-D3(BJ)": [-40.8, -35.1, -31.3, -28.5], "r²SCAN-D4": [-40.3, -34.7, -31.0, -28.3], "CCSD(T)": [-43.3, -37.0, -32.9, -29.9], "range": [3.0, 2.3, 1.9, 1.6]}, "ωB97M-V_log10_chance_per_collision": [-32.9, -27.0, -23.0, -20.2], "ωB97M-V_limited_at_300_°C_by": "a saddle", "ωB97M-V_tunnelling_factor_at_the_highest_saddle": [4.0, 2.2, 1.6, 1.4]}, "run_times": ["search over shapes, conformers and spins, with the learned potential OrbMol-v2, 4 runs (4 to 20 atoms): 9 to 109 s each on 4 vCPUs (AMD EPYC, Intel Xeon).", "ωB97X-D3(BJ) relaxations and vibrations, and single points in four functionals, in PySCF, 2 runs (4 to 5 atoms): 15 to 16 s each on 4 vCPUs (AMD EPYC).", "ωB97X-D3(BJ) relaxations and vibrations, and single points in four functionals, in PySCF, 2 runs (19 to 20 atoms): 697 to 1,183 s each on 16 vCPUs (AMD EPYC).", "search for a reaction's path, with the learned potential OrbMol-v2, 2 runs (24 atoms): 802 to 818 s each on 16 vCPUs (AMD EPYC, Intel Xeon).", "ωB97X-D3(BJ) saddle search and vibrations, and single points in four functionals, in PySCF (24 atoms): 1,526 s on 16 vCPUs (AMD EPYC).", "CCSD(T) in a triple-zeta basis, and MP2 in that and a quadruple-zeta one, in PySCF, 3 runs (19 to 24 atoms): 2,219 to 6,911 s each on 32 vCPUs (AMD EPYC).", "CCSD(T) in a triple-zeta basis, and MP2 in that and a quadruple-zeta one, in PySCF, 2 runs (4 to 5 atoms): 7 to 8 s each on 4 vCPUs (AMD EPYC)."]}